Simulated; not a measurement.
{"series": "Single impacts of Cl at 25 eV on Si(100), along the normal, aimed at a point 0.1 Å from the highest atom of the first element in the host's formula", "what_changes": "the surface's ending or coverage, and with it the atoms at the aim", "about": "These values are gathered from the members' own records, and the series may have further members that aren't given here. A pair of members is compared in the methods that have both. The methods disagree on it if two put it in opposite orders, each by more than any stated margin, and it's otherwise too close to tell if one is within that margin. Signs are counted likewise. A percentage is null where the mean size is within the margin. Agreement between methods doesn't show that they're right.", "quantities": [{"quantity": "the share of its energy that the projectile takes away, in %", "methods_and_checks": ["Each value is from one trajectory of a neutral atom into a slab at rest, by Born–Oppenheimer dynamics in VASP in the functional that is named. It hasn't been checked against measurements. The periodic cells are small, which can change what leaves and the damage. Such cells were tested against much larger ones with Ar, on a learned potential. Where either cell lost an atom off its top, both lost as many in about 70%. The counts of broken bonds differed by 28% of their mean. Bonds are judged by distance."], "members": [{"member": "Si(100)-(2×1), with one Br on each dimer atom", "note": "In r²SCAN: The Cl is reflected, and keeps 3.14 eV (12.5% of its energy). Nothing else leaves within 603 fs. Once relaxed, atoms of the slab that have moved by over 1 Å: 2 Si and 3 Br (the deepest began level with the host's top), of which 1 took a like atom's place. The furthest move is 3.92 Å. Bonds between its remaining atoms that are broken: 2 Si–Br and 2 Si–Si. New ones: 4 Si–Br (2.24 to 2.45 Å).", "r²SCAN": 12.5}, {"member": "Si(100)-(2×1), with one Cl on each dimer atom", "note": "In r²SCAN: The Cl stays, and once relaxed lies 2.0 Å above the host's top, bonded to 1 Si (2.06 Å). Nothing leaves within 650 fs. Once relaxed, atoms of the slab that have moved by over 1 Å: 2 Cl (the deepest began 1.9 Å above the host's top). The furthest move is 3.29 Å. Bonds between its remaining atoms that are broken: 1 Si–Si and 1 Si–Cl. New ones: 1 Si–Cl (2.08 Å).", "r²SCAN": 0.0}, {"member": "Si(100)-(2×1), with one F on each dimer atom", "note": "In r²SCAN: The Cl stays, and once relaxed lies 1.9 Å above the host's top, bonded to 1 Si (2.11 Å). Nothing leaves within 490 fs. Once relaxed, atoms of the slab that have moved by over 1 Å: 1 Si and 2 F (the deepest began level with the host's top). The furthest move is 7.33 Å. Bonds between its remaining atoms that are broken: 2 Si–Si and 1 Si–F. New ones: 2 Si–F (1.76 to 1.78 Å).", "r²SCAN": 0.0}, {"member": "bare Si(100), with buckled dimers (p(2×2))", "note": "In r²SCAN: The Cl stays, and once relaxed lies 0.1 Å beneath the host's top, bonded to 1 Si (2.12 Å). Nothing leaves within 403 fs. Once relaxed, atoms of the slab that have moved by over 1 Å: 7 Si (the deepest began 5.5 Å beneath the host's top), of which 2 took a like atom's place. The furthest move is 4.48 Å. Bonds between its remaining atoms that are broken: 13 Si–Si. New ones: 17 Si–Si (2.31 to 2.67 Å). Its own record lists a doubt.", "r²SCAN": 0.0}, {"member": "bare Si(100), with buckled dimers (p(2×2)), after adding 13.5 F per nm²", "note": "In r²SCAN: The Cl stays, and once relaxed lies 1.4 Å above the host's top, bonded to 1 Si (2.04 Å). Nothing leaves within 334 fs. Once relaxed, atoms of the slab that have moved by over 1 Å: 2 Si and 5 F (the deepest began 2.4 Å beneath the host's top), of which 3 took a like atom's place. The furthest move is 3.14 Å. Bonds between its remaining atoms that are broken: 3 Si–Si and 2 Si–F. New ones: 3 Si–Si and 2 Si–F (1.60 to 2.49 Å).", "r²SCAN": 0.0}]}, {"quantity": "the projectile's greatest depth beneath the top layer of Si atoms, in Å", "methods_and_checks": ["Each value is from one trajectory of a neutral atom into a slab at rest, by Born–Oppenheimer dynamics in VASP in the functional that is named. It hasn't been checked against measurements. That layer's height is the one above which the slab at rest has about one such atom per 30 Å²."], "members": [{"member": "Si(100)-(2×1), with one Br on each dimer atom", "note": "Its highest Si, which is bonded to 3 Si and 1 Br, lies 0.0 Å above that layer, and its highest atom of any kind 2.1 Å.", "r²SCAN": -2.85}, {"member": "Si(100)-(2×1), with one Cl on each dimer atom", "note": "Its highest Si, which is bonded to 3 Si and 1 Cl, lies 0.0 Å above that layer, and its highest atom of any kind 1.9 Å.", "r²SCAN": -0.7}, {"member": "Si(100)-(2×1), with one F on each dimer atom", "note": "Its highest Si, which is bonded to 3 Si and 1 F, lies 0.0 Å above that layer, and its highest atom of any kind 1.5 Å.", "r²SCAN": 0.42}, {"member": "bare Si(100), with buckled dimers (p(2×2))", "note": "Its highest Si, which is bonded to 3 Si, lies 0.0 Å above that layer, and its highest atom of any kind 0.0 Å. Its own record lists a doubt.", "r²SCAN": 0.71}, {"member": "bare Si(100), with buckled dimers (p(2×2)), after adding 13.5 F per nm²", "note": "Its highest Si, which is bonded to 2 Si and 2 F, lies 0.2 Å above that layer, and its highest atom of any kind 1.2 Å.", "r²SCAN": -1.32}]}, {"quantity": "the greatest kinetic energy of any of the slab's atoms, in eV", "methods_and_checks": ["Each value is from one trajectory of a neutral atom into a slab at rest, by Born–Oppenheimer dynamics in VASP in the functional that is named. It hasn't been checked against measurements."], "members": [{"member": "Si(100)-(2×1), with one Br on each dimer atom", "r²SCAN": 12.75}, {"member": "Si(100)-(2×1), with one Cl on each dimer atom", "r²SCAN": 14.35}, {"member": "Si(100)-(2×1), with one F on each dimer atom", "r²SCAN": 14.74}, {"member": "bare Si(100), with buckled dimers (p(2×2))", "note": "Its own record lists a doubt.", "r²SCAN": 25.57}, {"member": "bare Si(100), with buckled dimers (p(2×2)), after adding 13.5 F per nm²", "r²SCAN": 9.75}]}, {"quantity": "the potential energy at the step with the greatest force on the projectile, in eV", "methods_and_checks": ["Single points in VASP on structures from one r²SCAN trajectory for each member, counted from the slab at rest and the projectile far away. All the methods share those structures, and what an impact leaves is partly chance, so their agreement doesn't make a jump between members a trend. No such energy has been checked against a measurement."], "members": [{"member": "Si(100)-(2×1), with one Br on each dimer atom", "r²SCAN": 12.75, "r²SCAN+rVV10": 12.61, "PBEsol": 11.85, "RPBE": 13.03}, {"member": "Si(100)-(2×1), with one Cl on each dimer atom", "r²SCAN": 9.57, "r²SCAN+rVV10": 9.43, "PBEsol": 8.7, "RPBE": 9.79}, {"member": "Si(100)-(2×1), with one F on each dimer atom", "r²SCAN": 8.15, "r²SCAN+rVV10": 8.0, "PBEsol": 7.37, "RPBE": 8.42}, {"member": "bare Si(100), with buckled dimers (p(2×2))", "note": "Its own record lists a doubt.", "r²SCAN": 9.44, "r²SCAN+rVV10": 9.34, "PBEsol": 9.13, "RPBE": 10.11}, {"member": "bare Si(100), with buckled dimers (p(2×2)), after adding 13.5 F per nm²", "r²SCAN": 13.07, "r²SCAN+rVV10": 12.93, "PBEsol": 12.18, "RPBE": 13.43}], "agreement": {"margin": 0.2, "all methods": {"on_each_member's_sign": {"agree": 5, "disagree": 0}, "on_each_pair's_order": {"agree": 9, "disagree": 0, "too_close_to_tell": 1}}, "r²SCAN+rVV10 against r²SCAN": {"on_each_member's_sign": {"agree": 5, "disagree": 0}, "on_each_pair's_order": {"agree": 9, "disagree": 0, "too_close_to_tell": 1}, "mean_difference": -0.134, "mean_absolute_difference_as_percent_of_the_mean_size": 1.3, "mean_absolute_difference_in_changes_between_members_as_percent_of_their_mean_size": 0.8}, "PBEsol against r²SCAN": {"on_each_member's_sign": {"agree": 5, "disagree": 0}, "on_each_pair's_order": {"agree": 9, "disagree": 0, "too_close_to_tell": 1}, "mean_difference": -0.75, "mean_absolute_difference_as_percent_of_the_mean_size": 7.1, "mean_absolute_difference_in_changes_between_members_as_percent_of_their_mean_size": 9.8}, "RPBE against r²SCAN": {"on_each_member's_sign": {"agree": 5, "disagree": 0}, "on_each_pair's_order": {"agree": 9, "disagree": 0, "too_close_to_tell": 1}, "mean_difference": 0.36, "mean_absolute_difference_as_percent_of_the_mean_size": 3.4, "mean_absolute_difference_in_changes_between_members_as_percent_of_their_mean_size": 7.5}}}, {"quantity": "the lasting energy of the relaxed slab and of all that left it, in eV", "methods_and_checks": ["Single points in VASP on structures from one r²SCAN trajectory for each member, counted from the slab at rest and the projectile far away. All the methods share those structures, and what an impact leaves is partly chance, so their agreement doesn't make a jump between members a trend. No such energy has been checked against a measurement. The periodic cells are small, which can change what leaves and the damage. Such cells were tested against much larger ones with Ar, on a learned potential. Where either cell lost an atom off its top, both lost as many in about 70%. The counts of broken bonds differed by 28% of their mean. Bonds are judged by distance."], "members": [{"member": "Si(100)-(2×1), with one Br on each dimer atom", "note": "One k-point couples the damage to its periodic images, so each method's value includes +0.17 eV, by which a shifted 2×2 mesh changes r²SCAN's on the same structures.", "r²SCAN": 3.81, "r²SCAN+rVV10": 3.69, "PBEsol": 3.22, "RPBE": 3.85}, {"member": "Si(100)-(2×1), with one Cl on each dimer atom", "note": "One k-point couples the damage to its periodic images, so each method's value includes +0.11 eV, by which a shifted 2×2 mesh changes r²SCAN's on the same structures.", "r²SCAN": -1.21, "r²SCAN+rVV10": -1.41, "PBEsol": -1.57, "RPBE": -0.58}, {"member": "Si(100)-(2×1), with one F on each dimer atom", "note": "One k-point couples the damage to its periodic images, so each method's value includes +0.24 eV, by which a shifted 2×2 mesh changes r²SCAN's on the same structures.", "r²SCAN": 1.5, "r²SCAN+rVV10": 1.32, "PBEsol": 1.04, "RPBE": 1.73}, {"member": "bare Si(100), with buckled dimers (p(2×2))", "note": "One k-point couples the damage to its periodic images, so each method's value includes +1.06 eV, by which a shifted 2×2 mesh changes r²SCAN's on the same structures. Its own record lists a doubt.", "r²SCAN": 4.72, "r²SCAN+rVV10": 4.53, "PBEsol": 2.95, "RPBE": 4.25}, {"member": "bare Si(100), with buckled dimers (p(2×2)), after adding 13.5 F per nm²", "note": "One k-point couples the damage to its periodic images, so each method's value includes +0.06 eV, by which a shifted 2×2 mesh changes r²SCAN's on the same structures.", "r²SCAN": 0.23, "r²SCAN+rVV10": 0.02, "PBEsol": -0.3, "RPBE": 0.82}], "agreement": {"margin": 0.3, "all methods": {"on_each_member's_sign": {"agree": 4, "disagree": 0, "too_close_to_tell": 1}, "on_each_pair's_order": {"agree": 9, "disagree": 0, "too_close_to_tell": 1}}, "r²SCAN+rVV10 against r²SCAN": {"on_each_member's_sign": {"agree": 4, "disagree": 0, "too_close_to_tell": 1}, "on_each_pair's_order": {"agree": 10, "disagree": 0}, "mean_difference": -0.18, "mean_absolute_difference_as_percent_of_the_mean_size": 7.8, "mean_absolute_difference_in_changes_between_members_as_percent_of_their_mean_size": 1.3}, "PBEsol against r²SCAN": {"on_each_member's_sign": {"agree": 4, "disagree": 0, "too_close_to_tell": 1}, "on_each_pair's_order": {"agree": 9, "disagree": 0, "too_close_to_tell": 1}, "mean_difference": -0.742, "mean_absolute_difference_as_percent_of_the_mean_size": 32.3, "mean_absolute_difference_in_changes_between_members_as_percent_of_their_mean_size": 19.1}, "RPBE against r²SCAN": {"on_each_member's_sign": {"agree": 4, "disagree": 0, "too_close_to_tell": 1}, "on_each_pair's_order": {"agree": 10, "disagree": 0}, "mean_difference": 0.204, "mean_absolute_difference_as_percent_of_the_mean_size": 17.1, "mean_absolute_difference_in_changes_between_members_as_percent_of_their_mean_size": 17.8}}}]}